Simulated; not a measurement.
{"formula": "Ba7Ge(BO3)6", "space_group": "R-3", "property": "lattice thermal conductivity", "of": {"temperature_K": 300}, "method": {"name": "the phonons' Boltzmann equation with three-phonon, four-phonon and isotope scattering, and wave-like tunnelling between branches, on forces from r²SCAN", "program": "The DFT code, phono3py 4.13 and FourPhonon 1.3, with our own scripts for the force constants", "known_error": "In our test of r²SCAN near 300 K on 44 crystals that are bonded in three dimensions, it lay typically 13% above single crystals' measured values and 50% above polycrystals', and one in ten was off by a factor of 2."}, "notes": ["The crystal is taken as perfectly ordered, and any mixing of its elements on one kind of site, as in a solid solution, would usually lower the conductivity, and greatly if their masses differ widely.", "The conductivity is a mean over directions, for the perfect lattice as it is at 0 K, whether or not that survives to this temperature.", "The force constants were fitted to the forces in 48 randomly displaced supercells, with Born charges found by perturbation theory with r²SCAN.", "The strongest bonds set the cubic forces' share, which says little of a loosely held atom.", "The carriers' medians are weighted by the heat that each mode carries, and that of the free path needn't be the product of the other two. These medians follow whichever modes still carry the heat, so more scattering can raise them.", "Branches are counted from the lowest at each wavevector.", "The phonons' mesh has 135 wavevectors, and a listed mode's share of the heat is that of all its equivalent wavevectors together. The modes nearest Γ also stand for the longer waves that the mesh misses, so their shares, and those of the lowest frequencies, depend on the mesh.", "Tunnelling between branches is in the conductivity, and is left out of the shares of the heat and of the medians.", "An element's sites are numbered in the order in which the structure lists them.", "Wavevectors q are in the reciprocal axes of the conventional cell.", "The remaining notes are on the crystal's structure and ground state.", "The gap in r²SCAN is typically 20 to 30% too narrow, by our tests."], "structure": {"cell": {"a": 13.019, "c": 9.494}, "sites": [["Ba", "3a", 0, 0, 0], ["Ba", "18f", 0.0362, 0.4694, 0.2989], ["Ge", "3b", 0, 0, 0.5], ["B", "18f", 0.0575, 0.1856, 0.2571], ["O", "18f", 0.0101, 0.2532, 0.212], ["O", "18f", 0.0285, 0.1375, 0.3948], ["O", "18f", 0.0338, 0.8643, 0.1776]], "relaxed_in": "r²SCAN", "starting_structure": "a guess, made by putting other elements into another crystal's structure, and relaxing or resizing it with learned potentials"}, "values": {"conductivity_W_per_m_K": 1.2, "conductivity_by_axis_W_per_m_K": {"a": 1.2, "b": 1.2, "c": 1.2}, "isotopically_pure_conductivity_W_per_m_K": 1.2, "conductivity_in_100_nm_grains_W_per_m_K": 1.0, "conductivity_by_axis_within_one_100_nm_grain_W_per_m_K": {"a": 1.0, "b": 1.0, "c": 1.1}, "frequency_below_which_heat_is_carried_in_100_nm_grains_cm-1": {"50%": 42, "90%": 157}, "percent_of_heat_by_the_lowest_three_branches_in_100_nm_grains": 65, "lattice_thermal_diffusivity_mm2_per_s": 0.61, "isochoric_heat_capacity_MJ_per_m3_K": 1.98, "heat_carriers": {"median_free_path_nm": 18, "median_speed_km_per_s": 2.0, "median_lifetime_ps": 7.8, "percent_of_heat_capacity_that_carries_half_the_heat": 0.53}, "frequency_below_which_heat_is_carried_cm-1": {"50%": 39, "90%": 131}, "percent_of_heat_by_frequency_cm-1": {"0 to 50": 69, "50 to 100": 17, "100 to 150": 6, "150 to 200": 2, "200 to 250": 1, "250 to 300": 3, "over 300": 3}, "percent_of_heat_by_branch": {"1": 24, "2": 28, "3": 19, "4": 2, "5": 1, "6": 1, "7 to 96": 25}, "modes_that_carry_the_most_heat": [{"branch": 3, "at": "q = (1/3, 0, 0)", "equivalent_wavevectors": 6, "frequency_cm-1": 43, "speed_km_per_s": 3.7, "lifetime_ps": 7.8, "percent_of_heat": 9.6}, {"branch": 2, "at": "q = (1/3, 0, 0)", "equivalent_wavevectors": 6, "frequency_cm-1": 24, "speed_km_per_s": 2.4, "lifetime_ps": 16, "percent_of_heat": 8.4}, {"branch": 1, "at": "q = (0, 1/3, 1/5)", "equivalent_wavevectors": 6, "frequency_cm-1": 28, "speed_km_per_s": 2.1, "lifetime_ps": 23, "percent_of_heat": 7.3}, {"branch": 3, "at": "q = (0, 0, 1/5)", "equivalent_wavevectors": 2, "frequency_cm-1": 37, "speed_km_per_s": 4.7, "lifetime_ps": 14, "percent_of_heat": 6.4}, {"branch": 2, "at": "q = (0, 1/3, 1/5)", "equivalent_wavevectors": 6, "frequency_cm-1": 29, "speed_km_per_s": 2.0, "lifetime_ps": 17, "percent_of_heat": 5.1}, {"branch": 1, "at": "q = (1/3, 0, 0)", "equivalent_wavevectors": 6, "frequency_cm-1": 22, "speed_km_per_s": 2.1, "lifetime_ps": 13, "percent_of_heat": 4.8}, {"branch": 2, "at": "q = (1/3, 0, 1/5)", "equivalent_wavevectors": 6, "frequency_cm-1": 30, "speed_km_per_s": 2.2, "lifetime_ps": 11, "percent_of_heat": 3.7}, {"branch": 1, "at": "q = (1/3, 0, 1/5)", "equivalent_wavevectors": 6, "frequency_cm-1": 28, "speed_km_per_s": 2.0, "lifetime_ps": 10, "percent_of_heat": 2.9}], "heat_capacity_weighted_anharmonic_linewidth_percent_of_frequency": 3.1, "cubic_forces_at_classical_thermal_displacements_percent_of_harmonic": 14, "four_phonon_percent_of_heat_carrying_phonons_scattering": 12, "tunnelling_percent_of_conductivity": 26}, "ground_state": {"method": "r²SCAN", "program": "dft", "energy_above_hull_meV_per_atom": 9, "magnetic_order": "none"}, "notes_on_the_results": {"notes": ["The conductivity would be 11% higher without four-phonon scattering, and unchanged in the relaxation-time approximation.", "Our own correction for the longest sound waves, which phono3py's mesh samples poorly, gives 15% of the conductivity.", "The grains' walls are taken to scatter every phonon. The conductivity in grains includes 0.32 W/(m K) of tunnelling, which was calculated again with the walls' scattering added to the modes' widths. The values by axis within one grain include tunnelling.", "Tunnelling isn't calculated again for the mean values without four-phonon scattering and with one isotope of each element, but is held at 0.32 W/(m K).", "By the fitted force constants, the lowest optical mode at Γ is 62 cm⁻¹, with 89% of its kinetic energy on Ba (84% on Ba2); and the lowest mode of the waves that double the cell, at q = (1/2, 0, 1/2), is 43 cm⁻¹, with 82% of its kinetic energy on Ba (82% on Ba2) and 11% on O. A mode can be low because its atoms are heavy, so these shares needn't show which atom is held most loosely.", "A separate calculation of its harmonic spectrum, by frozen waves, found no imaginary mode at its own wavevectors."]}, "run_times": {"this_property": ["Drawing of randomly displaced supercells: 3 s on 4 vCPUs (AMD EPYC).", "r²SCAN single point, 52 runs: from 8 s (96 atoms, 2 k-points) to 52 s (160 atoms, 2×2×2 k-mesh) on 16 vCPUs, summing to 16 min.", "r²SCAN DFPT permittivity and Born charges with their ground state (32 atoms, 3×3×3 k-mesh, further k-points of its own for the field's response): 22 s on 16 vCPUs (AMD EPYC).", "phono3py and FourPhonon, phonon Boltzmann transport with three-phonon scattering and randomly sampled four-phonon processes, after a fit of force constants to given forces (32 atoms, 135 three-phonon q-points): 5.2 min on 16 vCPUs (AMD EPYC).", "Together these used 5.6 vCPU-hours."]}}